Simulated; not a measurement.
{"material": "P6₃/mmc La(0001) on Fm-3m CaTe(100)", "family": "metals on semiconductors and insulators", "design": {"substrate": "CaTe", "film": "La", "fit": 1}, "method": "One abrupt interface between two stoichiometric slabs in vacuum, at 0 K, with the film strained to the substrate. Indices are on the axes of each space group's standard setting. Each crystal was relaxed beforehand in r²SCAN+rVV10 in VASP. The learned potential PET-MAD ranked its faces and endings, and with D3 chose the arrangement, and but for magnetic metals and some other magnets set the film's thinning and inner displacements and each slab's far face, which DFT holds as they are. r²SCAN+rVV10 in our DFT code (PAW, 480 eV, dipole correction) relaxed up to 6 Å on each side of the interface, and the same atoms of each slab alone, for up to three pairs of endings. The values are those of the pair with the highest work of separation less the cost of its two cuts, which is the potential's less what the bare slabs gain in DFT. Band edges are those of the unstrained bulk crystals in HSE06, plus any spin–orbit shift from r²SCAN in VASP, lined up by the atoms' potentials in each slab's middle, and followed to the interface along any field there.", "check_against_measurements": {"summary": "The barriers were compared with published measurements on 249 pairs, whatever face was measured and with a pair's two barriers related by its measured gap, and were 0.45 eV off for electrons and 0.53 for holes (root mean square), with the largest misses on wide gaps. Their differences between two substrates under one metal beat predicting none, though for electrons only narrowly without the gaps of over 5 eV, but those between two metals on one substrate didn't: they were 0.44 eV off against 0.38, though 70% of those measured at 0.2 eV or more had the right sign. The works were compared with those of 62 pairs, mostly from liquid drops on ceramics or glass and then raised by 28% (the median by which the solid metals' calculated surface energies exceed their liquids' measured surface tensions), and were 0.76 J/m² too high on average, most of all on nitrides, SiC and diamond, and their differences were worse than predicting none (1.04 against 0.54 J/m²). The dipole is unchecked. Where two metals' barriers were calculated to differ by 0.65 eV or more, the measured difference was typically a third of that, so a ranking of metals is the calculation's, and may not hold in real contacts. The 25 electron barriers that were calculated at 0.6 eV or less, with 1.5 eV or more for holes, were 0.5 eV too low on average. About a fifth of the library was added after this comparison: most of its magnets, ordered alloys and semimetals, every crystal of over 24 atoms, and those with Pr, Nd or a noble gas. Eleven electron barriers with those metals, seven of them Cr's, were then 0.77 eV off, or 0.43 without Cr on BN, which was 2.2 eV too low. Three more were stopped unfinished.", "properties": {"electron barrier": {"bar": "missed, with an error in a change of substrate of 0.63 eV, against a bar of 0.40 and 1.31 for predicting no change", "least_change_taken_as_resolved": "0.65 eV"}, "hole barrier": {"bar": "missed, with an error in a change of substrate of 0.80 eV, against a bar of 0.40 and 1.71 for predicting no change", "least_change_taken_as_resolved": "0.8 eV"}}, "failed": {"a barrier's change between two metals on one substrate": "an error of 0.44 eV, against a bar of 0.40 and 0.38 for predicting no change", "work of separation": "an error in a change of 1.04 J/m², against a bar of 0.45 and 0.54 for predicting no change"}}, "known_limit": "Against measurements of liquid metals on crystals with a gap, this method's works of separation did worse than predicting no change. They are those of ideal, clean faces, and can be many times the measured ones, above all on diamond, SiC and nitrides. Our DFT code often warns that a k-mesh, which is shifted off Γ, lacks the crystal's symmetry. For 107 bulk crystals with that warning, the HSE06 gaps were within 0.1 eV of VASP's. Its effect on the slabs is untested.", "warnings": ["Nothing tests how far the two crystals would react in time, or whether this interface could be grown. Other faces, endings or oxygen contents can give very different values."], "caution": "Some of these results are doubtful; see the notes after them.", "substrate": {"formula": "CaTe", "space_group": "Fm-3m", "lattice_lengths_A": [6.36, 6.36, 6.36], "face": "(100)", "cells_in_the_ending": 1, "outer_planes_before_relaxing": "CaTe, CaTe at 3.2 Å", "on_the_relaxed_bare_face": "each element's outermost atom lies at a depth of 0.0 Å for Te and 0.2 Å for Ca", "hse06_gap_eV": 2.02, "r2scan_rvv10_gap_without_spin_orbit_coupling_eV": 1.9, "spin_orbit_coupling_included": true, "bare_ionisation_energy_eV": 4.66, "bare_electron_affinity_eV": 2.63}, "film": {"formula": "La", "space_group": "P6_3/mmc", "lattice_lengths_A": [3.75, 3.75, 11.956], "face": "(0001)", "cells_in_the_ending": 1, "outer_planes_before_relaxing": "La, La at 3.0 Å", "note": "The lattice lengths are the unstrained crystal's, and the bare levels the strained film's.", "bare_work_function_eV": 3.41}, "fit": "5 cells of La(0001) on 3 of CaTe(100), with [1-100] along [001], in 60.7 Å² and 56 atoms; the film is strained by +1.8% and −2.1% in the plane and +0.3% along its normal", "values": {"electron_barrier_eV": 0.13, "hole_barrier_eV": 1.9, "work_of_separation_J_per_m2": 0.89, "shortest_distance_across_A": 3.45, "interface_dipole_eV": 0.65}, "standard_errors": {"electron_barrier_eV": 0.2, "hole_barrier_eV": 0.2, "interface_dipole_eV": 0.2}, "definitions": {"electron_barrier_eV": "The substrate's conduction edge less the Fermi level.", "hole_barrier_eV": "The Fermi level less the substrate's valence edge.", "work_of_separation_J_per_m2": "The energy to part the interface into two relaxed slabs, with the film still strained.", "shortest_distance_across_A": "The shortest distance between an atom of the substrate and one of the film.", "interface_dipole_eV": "How far joining raises the film's levels against the substrate's, from where a common vacuum level puts them.", "standard_errors": "Rough allowances for tied endings, a field in a slab, charge in r²SCAN's bands or a semimetal's gap on the k-mesh. They aren't statistical, and leave out the method's own error."}, "search": ["the learned potential PET-MAD, with D3's dispersion, relaxed 32 placings, and has a work of separation of 0.95 J/m² for this one", "CaTe ends, before relaxing and in one cell of its face, in CaTe, CaTe at 3.2 Å", "La ends, before relaxing and in one cell of its face, in La, La at 3.0 Å"], "other_endings": [], "bonding": "shortest distance across 3.45 Å (La–Te, the film's atom first); contacts within 1.17 times their covalent radii and 0.7 Å of both atoms' shortest: La–Te 13.2 per nm² at 3.45–3.96 Å, La–Ca 11.5 per nm² at 3.69–3.92 Å", "structure": {"cell_A": [[4.497, 4.497, 0.0], [-8.994, 4.497, 0.0], [0.0, 0.0, 40.96]], "symbols": "Ca Te Ca Te Ca Te Ca Te Ca Te Ca Te Ca Te Ca Te Ca Te Ca Te Ca Te Ca Te Ca Te Ca Te Ca Te Ca Te Ca Te Ca Te La La La La La La La La La La La La La La La La La La La La", "substrate_atoms": 36, "positions_from_the_learned_potential_A": [[-2.24, 6.74, 6.84], [-4.49, 4.5, 6.67], [-4.49, 4.5, 9.88], [-2.25, 6.75, 9.93], [-2.25, 6.75, 13.08], [-4.5, 4.5, 13.08], [-4.5, 4.5, 16.26], [-2.25, 6.75, 16.26], [-2.26, 6.75, 19.41], [-4.5, 4.48, 19.44], [-4.5, 4.47, 22.49], [-2.31, 6.74, 22.74], [-6.74, 6.74, 6.84], [-8.99, 4.5, 6.67], [-8.99, 4.5, 9.88], [-6.74, 6.75, 9.93], [2.25, 2.25, 13.08], [0.0, 0.0, 13.08], [0.0, 0.0, 16.26], [2.25, 2.25, 16.26], [-6.75, 6.74, 19.41], [4.48, 4.5, 19.44], [-0.03, 0.02, 22.5], [-6.74, 6.71, 22.72], [-2.24, 2.25, 6.84], [0.0, 4.5, 6.67], [0.01, 4.5, 9.88], [-2.25, 2.25, 9.93], [-2.25, 2.25, 13.08], [0.0, 4.5, 13.08], [0.0, 4.5, 16.26], [-2.25, 2.25, 16.26], [-2.23, 2.27, 19.42], [0.01, 4.51, 19.44], [0.06, 4.56, 22.49], [-2.19, 2.32, 22.87], [-6.5, 6.02, 34.29], [-7.97, 4.52, 31.52], [-0.65, 0.83, 28.31], [-4.92, 7.02, 25.65], [-0.2, 4.22, 34.29], [-1.67, 2.72, 31.52], [-3.56, 3.73, 28.29], [1.19, 5.56, 25.9], [-1.1, 0.62, 34.29], [1.92, 3.62, 31.52], [0.14, 4.57, 28.68], [0.3, 2.31, 25.54], [-2.9, 6.92, 34.29], [-4.37, 5.42, 31.52], [-6.37, 6.44, 28.55], [-6.41, 4.01, 25.68], [-3.8, 3.32, 34.29], [-0.77, 6.32, 31.52], [-2.48, 7.04, 28.59], [-2.21, 4.77, 25.54]], "relaxed_positions_A": [[-2.24, 6.74, 6.84], [-4.49, 4.5, 6.67], [-4.49, 4.5, 9.88], [-2.25, 6.75, 9.93], [-2.25, 6.75, 13.08], [-4.5, 4.5, 13.08], [-4.5, 4.5, 16.26], [-2.25, 6.75, 16.26], [-2.26, 6.75, 19.46], [-4.49, 4.49, 19.41], [-4.5, 4.46, 22.48], [-2.32, 6.73, 22.76], [-6.74, 6.74, 6.84], [-8.99, 4.5, 6.67], [-8.99, 4.5, 9.88], [-6.74, 6.75, 9.93], [2.25, 2.25, 13.08], [0.0, 0.0, 13.08], [0.0, 0.0, 16.26], [2.25, 2.25, 16.26], [-6.74, 6.74, 19.46], [4.49, 4.5, 19.41], [-0.02, 0.01, 22.47], [-6.74, 6.7, 22.73], [-2.24, 2.25, 6.84], [0.0, 4.5, 6.67], [0.01, 4.5, 9.88], [-2.25, 2.25, 9.93], [-2.25, 2.25, 13.08], [0.0, 4.5, 13.08], [0.0, 4.5, 16.26], [-2.25, 2.25, 16.26], [-2.24, 2.26, 19.47], [0.01, 4.51, 19.41], [0.02, 4.52, 22.48], [-2.21, 2.28, 22.82], [-6.66, 5.83, 34.49], [-8.13, 4.33, 31.71], [-1.16, 0.51, 28.52], [-4.98, 7.17, 25.67], [-0.37, 4.03, 34.49], [-1.84, 2.53, 31.71], [-3.93, 3.27, 28.55], [1.12, 5.47, 25.87], [-1.27, 0.43, 34.49], [1.76, 3.43, 31.71], [-0.32, 4.13, 28.78], [0.27, 2.19, 25.61], [-3.07, 6.73, 34.49], [-4.54, 5.23, 31.71], [-6.69, 5.97, 28.63], [-6.19, 3.91, 25.72], [-3.96, 3.13, 34.49], [-0.94, 6.13, 31.71], [-2.99, 6.75, 28.62], [-2.23, 4.68, 25.63]], "largest_force_eV_per_A": 0.048}, "notes_on_the_results": {"warnings": ["The Fermi level has reached r²SCAN's own conduction band, whose carriers hold it back, so the barriers are less sure. The edges are read just behind the relaxed atoms.", "The joined cell has rearranged, moving an atom of La in La by 2.1 Å, and another search could end elsewhere.", "Alone, the slab of La has rearranged, moving an atom of La by 2.0 Å, much as in the joined cell. Its bare levels are that slab's, and the work is measured against it."]}, "run_times": ["structure search with the learned potential PET-MAD and D3 (56 atoms): 93 s on 16 vCPUs (AMD EPYC).", "r²SCAN+rVV10 potentials and edges of a bulk crystal in our DFT code (2 atoms): 4 s on 16 vCPUs (AMD EPYC).", "HSE06 band edges of a bulk crystal in our DFT code (2 atoms): 4 s on 16 vCPUs (AMD EPYC).", "r²SCAN+rVV10 relaxation of a slab in our DFT code, 3 runs (20 to 56 atoms): 190 to 2,064 s each on 16 vCPUs (Intel Xeon).", "r²SCAN+rVV10 single point of a slab in our DFT code, 2 runs (20 to 56 atoms): 225 to 933 s each on 16 vCPUs (Intel Xeon).", "r²SCAN+rVV10 relaxation of a slab in our DFT code (36 atoms): 33 s on 16 vCPUs (Intel Xeon).", "r²SCAN+rVV10 single point of a slab in our DFT code (36 atoms): 166 s on 16 vCPUs (Intel Xeon)."]}